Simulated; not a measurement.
{"formula": "KGaGeO4", "space_group": "P31c", "property": "band gap", "method": {"name": "HSE06, without phonons or spin–orbit coupling, but for the values that name the coupling", "program": "dft", "known_error": "In our tests on crystals other than halides to which it gave 4 to 6 eV, HSE06 missed 14 measured band gaps by 0.4 eV on average, nearly always too narrow, and 28 edges of absorption by as much, either way."}, "structure": {"cell": {"a": 5.271, "c": 9.188}, "sites": [["K", "2a", 0, 0, 0], ["Ga", "2b", "1/3", "2/3", 0.1914], ["Ge", "2b", "1/3", "2/3", 0.8048], ["O", "2b", "1/3", "2/3", 0.9934], ["O", "6c", 0.0111, 0.3571, 0.747]], "relaxed_in": "r²SCAN", "starting_structure": "a guess, made by putting other elements into another crystal's structure, and relaxing or resizing it with learned potentials"}, "values": {"band_gap_eV": 5.12, "gap_type": "direct", "valence_top_at": "Γ", "conduction_bottom_at": "Γ", "least_direct_gap_eV": 5.12, "band_gap_with_spin_orbit_eV": 5.11}, "ground_state": {"method": "r²SCAN", "program": "dft", "energy_above_hull_meV_per_atom": 0, "band_gap_eV": 3.93, "magnetic_order": "none"}, "notes_on_the_results": {"notes": ["The gap with spin–orbit coupling is HSE06's, less the 0.01 eV that the coupling takes from the gap in r²SCAN on this structure."]}, "run_times": {"this_property": ["HSE06 single point (14 atoms, 32 k-points): 13 s on 16 vCPUs (Intel Xeon).", "r²SCAN+SOC single point with band energies (14 atoms, 48 k-points, with a search for the band edges over many further k-points): 30 s on 16 vCPUs (Intel Xeon).", "Together these used 11 vCPU-minutes.", "Of these, the runs added for a study of the band edges with spin–orbit coupling (methods run: r²SCAN+SOC) used 8.0 vCPU-minutes.", "A calculation may also rest on runs that weren't added for it."]}}